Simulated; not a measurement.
{"series": "The ideal strength of diamond-cubic Ge in shear on (1 1 1) along [1 1 -2], with a guest on 1 of 2 Ge sites", "what_changes": "the guest", "about": "These values are gathered from the members' own records, and the series may have further members that aren't given here. A pair of members is compared in the methods that have both. The methods disagree on it if two put it in opposite orders, each by more than any stated margin, and it's otherwise too close to tell if one is within that margin. Signs are counted likewise. A percentage is null where the mean size is within the margin. Agreement between methods doesn't show that they're right.", "quantities": [{"quantity": "the peak stress, in GPa", "methods_and_checks": ["The ideal strength is the first peak of the true stress against the engineering strain, along a path that keeps the cell's periodicity and the symmetry that the load leaves. It is an upper bound for a crystal with no defects, and real ones usually fail far below it. But where a guest's first peak comes at under 65% of the strain of the pure host's, its path is followed on, and a clearly higher peak is given in its place, unless the cell keeps a strain of over 5% along the load, or a change in energy of over 0.2 eV, once it's unloaded from there. Each functional followed its own path in VASP 6.6.1 (a patched build), but any value of HSE06's is an estimate from a single point. Earlier instabilities were tested only in the pure host. Values of this sort haven't been checked against measurements."], "members": [{"member": "Si", "note": "HSE06's estimate is rough, since on its coarser k-mesh the same estimate of r²SCAN's own stress is 13% off.", "r2SCAN": 8.02, "PBEsol": 5.96, "RPBE": 6.55, "HSE06": 7.82}, {"member": "Sn", "note": "HSE06's estimate is rough, since on its coarser k-mesh the same estimate of r²SCAN's own stress is 23% off.", "r2SCAN": 3.98, "PBEsol": 3.09, "RPBE": 3.22, "HSE06": 4.29}], "agreement": {"margin": 0.2, "all methods": {"on_each_member's_sign": {"agree": 2, "disagree": 0}, "on_each_pair's_order": {"agree": 1, "disagree": 0}}, "PBEsol against r2SCAN": {"on_each_member's_sign": {"agree": 2, "disagree": 0}, "on_each_pair's_order": {"agree": 1, "disagree": 0}, "mean_difference": -1.47, "mean_absolute_difference_as_percent_of_the_mean_size": 24.6, "mean_absolute_difference_in_changes_between_members_as_percent_of_their_mean_size": 29.0}, "RPBE against r2SCAN": {"on_each_member's_sign": {"agree": 2, "disagree": 0}, "on_each_pair's_order": {"agree": 1, "disagree": 0}, "mean_difference": -1.11, "mean_absolute_difference_as_percent_of_the_mean_size": 18.6, "mean_absolute_difference_in_changes_between_members_as_percent_of_their_mean_size": 17.6}, "HSE06 against r2SCAN": {"on_each_member's_sign": {"agree": 2, "disagree": 0}, "on_each_pair's_order": {"agree": 1, "disagree": 0}, "mean_difference": 0.055, "mean_absolute_difference_as_percent_of_the_mean_size": 4.2, "mean_absolute_difference_in_changes_between_members_as_percent_of_their_mean_size": 12.6}}}, {"quantity": "the peak stress's change from the pure host's, in per cent", "methods_and_checks": ["The ideal strength is the first peak of the true stress against the engineering strain, along a path that keeps the cell's periodicity and the symmetry that the load leaves. It is an upper bound for a crystal with no defects, and real ones usually fail far below it. But where a guest's first peak comes at under 65% of the strain of the pure host's, its path is followed on, and a clearly higher peak is given in its place, unless the cell keeps a strain of over 5% along the load, or a change in energy of over 0.2 eV, once it's unloaded from there. Each functional followed its own path in VASP 6.6.1 (a patched build), but any value of HSE06's is an estimate from a single point. Earlier instabilities were tested only in the pure host. Values of this sort haven't been checked against measurements."], "members": [{"member": "Si", "note": "HSE06's estimate is rough, since on its coarser k-mesh the same estimate of r²SCAN's own stress is 13% off.", "r2SCAN": 29.6, "PBEsol": 26.0, "RPBE": 32.6}, {"member": "Sn", "note": "HSE06's estimate is rough, since on its coarser k-mesh the same estimate of r²SCAN's own stress is 23% off.", "r2SCAN": -35.8, "PBEsol": -34.8, "RPBE": -34.8}], "agreement": {"margin": 2.0, "all methods": {"on_each_member's_sign": {"agree": 2, "disagree": 0}, "on_each_pair's_order": {"agree": 1, "disagree": 0}}, "PBEsol against r2SCAN": {"on_each_member's_sign": {"agree": 2, "disagree": 0}, "on_each_pair's_order": {"agree": 1, "disagree": 0}, "mean_difference": -1.3, "mean_absolute_difference_as_percent_of_the_mean_size": 7.0, "mean_absolute_difference_in_changes_between_members_as_percent_of_their_mean_size": 7.0}, "RPBE against r2SCAN": {"on_each_member's_sign": {"agree": 2, "disagree": 0}, "on_each_pair's_order": {"agree": 1, "disagree": 0}, "mean_difference": 2.0, "mean_absolute_difference_as_percent_of_the_mean_size": 6.1, "mean_absolute_difference_in_changes_between_members_as_percent_of_their_mean_size": 3.1}}}]}